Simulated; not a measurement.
{"subject": "Segregation of S to the Σ5 (001) twist boundary of Mo (bcc)", "series": ["Guests at the Σ5 (001) twist boundary of Mo (bcc), in which the guest changes", "S at the grain boundaries of Mo (bcc), in which the boundary changes", "S at the Σ5 (001) twist boundary of bcc metals, in which the host changes"], "method": "Plane-wave PAW r²SCAN, at a cutoff of 450 eV, with no spin–orbit coupling, zero-point energy or entropy. The periodic cell has 164 sites and one guest for every 0.99 nm² of the boundary, 10.0 Å from its images. Its size is fixed, and its second boundary, whose atoms are held, is 13.1 Å away. The learned potential PET-MAD proposed forms at the boundary from 76 starts. r²SCAN relaxed 6 of those forms, mostly the likeliest to be lowest. The perfect crystal, in a cell of 128 sites, was searched likewise. The starts had the guest both on sites and in holes, and an atom that it replaces goes to the perfect crystal. The boundary has more symmetry than the whole cell, so some of the forms that were relaxed may be near copies. Only the lowest of any that match is listed. A guest beside a vacancy wasn't tried, and a large one may lie lower there. Relaxations ran to 0.015 eV/Å, looser than the program's default, on 4 k-points with a Gaussian smearing of 0.25 eV. Each energy is a single point on 22 k-points, at a smearing of 0.15 eV, with a search for lower electronic states, extrapolated to no smearing. In those the program solves a few k-points and interpolates to the rest, which isn't its default, and the search's trials take a coarser mesh. The other cells' meshes are about as dense. The other methods are such single points on r²SCAN's lowest structures, scaled to their own volume of Mo: PBEsol (300 eV, lengths × 0.9932) and RPBE (300 eV, lengths × 1.008). Neighbours are an element's atoms up to 1.25 times as far as its nearest. A segregation energy is a form's energy less that of the guest's lowest form in the perfect crystal, so a negative one means that the boundary binds it. Whether the guest would dissolve or precipitate isn't tested.", "known_errors": "In our tests on 14 cases in metals, twice the area moved the lowest segregation energy by 0.04 eV on average (6% of the mean size, and at most 0.20 eV), and the change in the work of separation by 0.05 eV on average (5% of the mean size, and at most 0.39 eV). Harder searches on other potentials found a form over 0.05 eV lower, in the bulk or at the boundary, in none of 40 random cases, and on the faces in 1 of 40.", "lab_check": "This sort missed its lab check, of segregation energies in metals. Differences between guests' enthalpies in one metal were off by 0.43 eV, or 139% of their measured size. The median of three of our higher-energy boundaries stood for a polycrystal. Ours is the lowest site's energy at 0 K, while a measurement is made hot, and averages over many sites.", "clean_boundary": {"method": "r²SCAN", "crystal": "bcc", "sigma": 5, "disorientation_deg": 36.87, "energy_J_m2": 2.285, "excess_volume_A": 0.18, "work_of_separation_J_m2": 4.71, "roomiest_hole_radius_A": 2.09, "roomiest_hole_radius_in_the_bulk_A": 1.76, "repeat_in_coincidence_cells": 1, "found_by": "A search of 1,030 trials on interatomic potentials, ranked by the learned PET-MAD, varied the grains' slide, the boundary's number of atoms and its repeat, at the crystal's composition. r²SCAN relaxed the lowest candidates, and this is the lowest of those that ended soundly, or the simplest that ties with it. Another form lies within 3% of its energy."}, "in_the_perfect_crystal": [{"form": "in place of Mo", "r²SCAN": {"site_without_the_guest": {"neighbours": "14 Mo at a mean 2.91 Å", "Voronoi_volume_A3": 15.6}, "guest_to_neighbours_A": {"Mo": [2.56, 2.56, 2.59, 2.6, 2.84, 2.85, 2.88, 2.89, 2.96, 3.16, 3.19]}, "guest_Voronoi_volume_A3": 15.5, "largest_move_of_the_host_A": 0.04, "guest_Bader_charge_e": -1.05}}], "at_the_boundary": [{"form": "interstitial, 0.3 Å from the plane", "r²SCAN": {"nearest_site_of_the_clean_cell_A": 1.85, "guest_to_neighbours_A": {"Mo": [2.33, 2.33, 2.35, 2.35, 2.4, 2.43, 2.43]}, "guest_Voronoi_volume_A3": 12.5, "largest_move_of_the_host_A": 0.53, "guest_Bader_charge_e": -1.25, "segregation_energy_eV": -2.68}}, {"form": "in place of Mo, 0.4 Å from the plane", "r²SCAN": {"site_without_the_guest": {"neighbours": "10 Mo at a mean 2.78 Å", "Voronoi_volume_A3": 15.8}, "guest_to_neighbours_A": {"Mo": [2.43, 2.51, 2.52, 2.55, 2.57, 2.71, 2.86, 2.86, 2.94]}, "guest_Voronoi_volume_A3": 14.9, "largest_move_of_the_host_A": 0.22, "guest_Bader_charge_e": -1.15, "segregation_energy_eV": -2.13}}, {"form": "interstitial, 1.2 Å from the plane", "r²SCAN": {"nearest_site_of_the_clean_cell_A": 2.07, "guest_to_neighbours_A": {"Mo": [2.33, 2.33, 2.34, 2.34, 2.42, 2.43, 2.43]}, "guest_Voronoi_volume_A3": 12.5, "largest_move_of_the_host_A": 0.28, "guest_Bader_charge_e": -1.25, "segregation_energy_eV": -1.95}}, {"form": "interstitial, 1.1 Å from the plane", "r²SCAN": {"nearest_site_of_the_clean_cell_A": 1.4, "guest_to_neighbours_A": {"Mo": [2.22, 2.26, 2.28, 2.39, 2.49, 2.51, 2.69]}, "guest_Voronoi_volume_A3": 12.7, "largest_move_of_the_host_A": 0.85, "guest_Bader_charge_e": -1.23, "segregation_energy_eV": -1.81}}], "lowest_form": {"segregation_energy_eV": {"r²SCAN": -2.68, "PBEsol": -2.34, "RPBE": -2.39}, "agreement": "The methods agree on the sign. In r²SCAN, PBEsol and RPBE the boundary binds the guest. They span 0.34 eV, or 13% of the largest."}, "cohesion": {"method": "The cell is parted at the weakest cut that was found for the clean boundary (others may be as weak) by 13 Å of vacuum, with a dipole correction, and relaxed. The change in the work of separation is the guest's energy on the faces less that in its lowest form at the boundary (Rice and Wang's measure), so a positive one strengthens it and a negative one embrittles it. This is ideal brittle parting, with no plasticity, and it matters only as far as the guest gathers there. r²SCAN relaxed 6 of the potential's forms on the faces. Places that would also send a loosely bound Mo atom of the face to the perfect crystal aren't counted.", "lab_check": "This sort passed its lab check, of the sign of a guest's effect on cohesion in metals. Most of those measurements are loose, and the size of the change is unchecked.", "doubts": ["Some of these results are doubtful; see the notes after them."], "with_the_guest_in_its_lowest_form_on_or_just_under_either_face": {"form": "added, 1.2 Å beyond the outermost plane of a face", "r²SCAN": {"guest_to_neighbours_A": {"Mo": [2.51, 2.51, 2.51, 2.52, 2.67]}, "largest_move_of_the_host_A": 0.43, "guest_Bader_charge_e": -1.06, "change_in_work_function_eV": -0.07, "segregation_energy_eV": -5.01}, "change_in_work_of_separation_eV_per_guest": {"r²SCAN": -2.33, "PBEsol": -2.19, "RPBE": -2.29}, "at_this_coverage": {"r²SCAN": {"J_m2": -0.38, "percent_of_the_clean_work": -8.0}}, "agreement": "The methods agree on the sign. In r²SCAN, PBEsol and RPBE it lowers the work of separation of the boundary. They span 0.14 eV, or 6% of the largest.", "on_another_form": "In RPBE the change is that of another of r²SCAN's forms there, which lies lower in that method."}, "with_the_guest_left_where_that_cut_finds_it": {"form": "added, 1.4 Å beyond the outermost plane of a face", "r²SCAN": {"guest_to_neighbours_A": {"Mo": [2.47, 2.52, 2.53, 2.54, 2.99]}, "largest_move_of_the_host_A": 0.32, "guest_Bader_charge_e": -1.03, "change_in_work_function_eV": -0.01, "segregation_energy_eV": -5.01}, "change_in_work_of_separation_eV_per_guest": {"r²SCAN": -2.33, "PBEsol": -2.19, "RPBE": -2.29}, "at_this_coverage": {"r²SCAN": {"J_m2": -0.38, "percent_of_the_clean_work": -8.0}}, "agreement": "The methods agree on the sign. In r²SCAN, PBEsol and RPBE it lowers the work of this parting, which isn't the easiest. They span 0.14 eV, or 6% of the largest."}, "notes_on_the_results": {"doubts": ["The host's moves on the faces count from a stored cell, which moves by up to 0.5 Å with no guest."]}}, "structure": {"about": "The lowest form at the boundary, relaxed in r²SCAN, in Å, from the guest outwards. The boundary is normal to z.", "cell": [[9.964, 0.0, 0.0], [0.0, 9.964, 0.0], [-1.984, 1.984, 26.197]], "atoms": "S 0.00 0.00 0.00; Mo 0.39 1.52 -1.72; Mo -0.38 -1.52 -1.72; Mo -1.93 1.19 0.63; Mo 1.93 -1.19 0.62; Mo 0.01 0.00 2.40; Mo -1.25 -1.94 0.76; Mo 1.26 1.94 0.76; Mo 1.54 -0.50 -3.14; Mo -1.53 0.50 -3.14; Mo -3.28 -0.64 -1.39; Mo 3.29 0.64 -1.39; Mo -0.56 3.76 -0.05; Mo 0.56 -3.77 -0.04; Mo -3.14 -0.84 2.12; Mo 3.16 0.84 2.11; Mo -1.04 2.93 2.34; Mo -2.50 2.51 -1.61; Mo 1.05 -2.94 2.34; Mo 2.51 -2.52 -1.61; Mo -1.04 -2.00 3.77; Mo 1.05 2.00 3.78; Mo -2.00 0.99 3.83; Mo 2.01 -1.00 3.83; Mo -4.50 1.26 -0.08; Mo 4.51 -1.26 -0.08; Mo -2.49 -2.49 -3.10; Mo 2.49 2.49 -3.10; Mo -0.50 3.54 -3.08; Mo 0.51 -3.54 -3.07; Mo -1.67 -4.32 -1.36; Mo 1.68 4.31 -1.36; Mo -3.70 -3.06 0.76; Mo 3.71 3.06 0.76; Mo -0.49 -1.50 -4.69; Mo 0.49 1.50 -4.70; Mo -1.83 -4.16 2.08; Mo 1.84 4.15 2.09; Mo -3.97 2.10 2.32; Mo 3.98 -2.10 2.32; Mo -3.45 4.05 0.34; Mo 3.45 -4.05 0.34; Mo 0.01 0.00 5.39; Mo -4.50 1.45 -3.04; Mo 4.51 -1.45 -3.04; Mo -3.49 -0.51 -4.62; Mo 3.49 0.51 -4.62; Mo 2.50 -2.49 -4.67; Mo -2.49 2.50 -4.67; Mo -4.57 -3.57 -1.58; Mo 4.57 3.57 -1.58; Mo -3.00 -0.99 5.33; Mo 3.01 0.99 5.33; Mo -3.94 -2.99 3.78; Mo 3.95 2.98 3.77; Mo 1.00 -2.99 5.38; Mo -0.99 2.98 5.38; Mo 0.00 4.98 3.81; Mo -4.98 0.00 3.81; Mo -3.00 4.00 3.80; Mo 3.01 -4.01 3.80; Mo 1.50 -0.50 -6.23; Mo -1.50 0.50 -6.23; Mo -3.47 4.48 -3.08; Mo 3.48 -4.48 -3.09; Mo 1.50 4.47 -4.62; Mo -1.50 -4.47 -4.62; Mo 1.99 3.98 5.32; Mo -1.98 -3.99 5.32; Mo -3.98 2.00 5.37; Mo 3.99 -2.01 5.38; Mo 0.51 -3.49 -6.21; Mo 2.49 2.50 -6.21; Mo -2.49 -2.49 -6.21; Mo -0.50 3.49 -6.22; Mo -0.99 -1.99 6.91; Mo 1.00 1.99 6.92; Mo -1.98 0.99 6.94; Mo 2.00 -1.00 6.94; Mo 4.50 3.49 -4.65; Mo -4.49 -3.49 -4.66; Mo -4.98 4.98 2.31; Mo -4.48 1.49 -6.20; Mo 4.49 -1.49 -6.21; Mo -0.50 -1.50 -7.78; Mo 0.50 1.49 -7.82; Mo -3.49 4.48 -6.22; Mo 3.49 -4.48 -6.22; Mo -3.49 -0.50 -7.76; Mo 3.99 2.99 6.92; Mo 0.01 4.98 6.93; Mo 0.02 -0.01 8.53; Mo -3.98 -2.99 6.93; Mo -4.98 -0.01 6.93; Mo -2.98 3.99 6.93; Mo 3.50 0.50 -7.77; Mo 3.00 -3.99 6.93; Mo 2.49 -2.48 -7.81; Mo -2.49 2.50 -7.81; Mo -4.98 4.98 5.38; Mo -2.98 -1.00 8.47; Mo 3.00 1.00 8.48; Mo 1.00 -3.00 8.48; Mo -1.00 2.99 8.52; Mo -1.49 -4.48 -7.77; Mo 1.50 -0.50 -9.35; Mo -1.49 0.54 -9.36; Mo 2.00 3.98 8.47; Mo -1.99 -3.98 8.48; Mo -3.98 1.99 8.48; Mo 3.98 -2.00 8.52; Mo 1.50 -5.48 -7.76; Mo 4.48 3.49 -7.77; Mo 2.47 2.50 -9.34; Mo 0.52 -3.49 -9.34; Mo -0.50 3.45 -9.35; Mo -2.51 -2.49 -9.34; Mo 5.48 -3.50 -7.81; Mo -0.99 -1.98 10.05; Mo 0.97 1.98 10.06; Mo -1.95 1.00 10.07; Mo 2.00 -1.00 10.06; Mo 4.48 -1.53 -9.35; Mo 3.49 -4.45 -9.35; Mo 5.50 1.49 -9.33; Mo -0.60 -1.56 -10.82; Mo -4.96 4.97 8.52; Mo 0.65 1.34 -11.02; Mo 0.01 4.95 10.05; Mo -4.97 -0.03 10.05; Mo -2.98 3.98 10.06; Mo 3.99 3.01 10.05; Mo 3.03 -3.99 10.07; Mo -4.02 -3.00 10.06; Mo -3.49 -0.50 -10.80; Mo -3.49 -5.48 -9.34; Mo 3.59 0.57 -10.82; Mo 2.34 -2.34 -11.01; Mo -2.64 2.64 -11.01; Mo 0.16 -0.16 11.72; Mo -1.39 -4.42 -10.82; Mo -2.98 -1.00 11.51; Mo 0.94 -3.10 11.53; Mo 3.06 1.10 11.53; Mo 4.38 3.42 -10.82; Mo -1.14 3.14 11.73; Mo 1.49 -5.48 -10.80; Mo -1.92 -3.89 11.53; Mo 2.00 3.98 11.51; Mo -4.04 1.88 11.53; Mo -1.56 0.74 -12.35; Mo 3.84 -1.85 11.73; Mo -0.44 3.24 -12.35; Mo 5.63 -3.64 -11.02; Mo -2.57 -2.07 -12.74; Mo -1.74 0.93 13.06; Mo 0.76 2.05 13.06; Mo 4.54 -1.74 -12.35; Mo 2.41 2.91 -12.74; Mo 0.57 -3.91 -12.74; Mo 3.43 -4.24 -12.35; Mo -4.82 4.82 11.72; Mo 5.56 1.07 -12.74; Mo -4.23 -2.94 13.06; Mo 3.24 5.91 13.06"}, "run_times": ["relaxations with the learned potential PET-MAD, which propose the guest's sites, 3 runs (128 to 164 atoms): 98 to 314 s each on 16 vCPUs (AMD EPYC, Intel Xeon).", "r²SCAN relaxation, 5 runs (128 to 129 atoms): 177 to 406 s each on 8 vCPUs (AMD EPYC).", "r²SCAN single point, with a search for lower electronic states, in the DFT code, 8 runs (128 to 165 atoms): 340 to 4,243 s each on 16 vCPUs (AMD EPYC, AMD EPYC 9R45, Intel Xeon, Intel Xeon 6975P-C).", "r²SCAN single point, with a search for lower electronic states, in the DFT code, 2 runs (128 to 164 atoms): 34 to 82 s each on one H200.", "PBEsol stresses of the perfect crystal, for its lattice, in the DFT code (1 atoms): 5 s on 16 vCPUs (AMD EPYC).", "PBEsol single point, with a search for lower electronic states, in the DFT code, 3 runs (128 to 164 atoms): 23 to 29 s each on one H200.", "PBEsol single point, with a search for lower electronic states, in the DFT code (128 atoms): 144 s on 16 vCPUs (AMD EPYC).", "RPBE stresses of the perfect crystal, for its lattice, in the DFT code (1 atoms): 4 s on 16 vCPUs (AMD EPYC).", "RPBE single point, with a search for lower electronic states, in the DFT code, 3 runs (128 to 164 atoms): 16 to 32 s each on one H200.", "RPBE single point, with a search for lower electronic states, in the DFT code (128 atoms): 100 s on 16 vCPUs (AMD EPYC).", "r²SCAN relaxation, 15 runs (163 to 165 atoms): 282 to 2,311 s each on 16 vCPUs (AMD EPYC, Intel Xeon).", "PBEsol single point, with a search for lower electronic states, in the DFT code, 3 runs (165 atoms): 24 to 34 s each on one H100.", "RPBE single point, with a search for lower electronic states, in the DFT code, 3 runs (165 atoms): 28 to 38 s each on one H100.", "r²SCAN relaxation (164 atoms): 37 s on one H200.", "r²SCAN relaxation, 9 runs (163 to 164 atoms): 24 to 36 s each on one H100.", "r²SCAN single point, with a search for lower electronic states, in the DFT code, 2 runs (165 atoms): 84 to 89 s each on one H100."]}